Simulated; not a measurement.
{"film": "amorphous In–Ga oxide (In:Ga = 2:1)", "defect": "one F in place of an O", "series": "F atoms in place of O in amorphous In–Ga oxide (In:Ga = 2:1), from site to site", "method": "Plane-wave PAW DFT in our DFT code, at the one k-point (¼, ¼, ¼) and at the film's own fixed lattice. r²SCAN found the structures, with the middle of a smooth cutoff at 330 eV in the searches and then at 540 eV. HSE06, DD-PBE0 and HISS are single points at those structures, at 510 eV. DD-PBE0 has 1/ε∞ = 0.259 of exact exchange, by the film's calculated ε∞, and HISS is a double range-separated hybrid. An even number of electrons was relaxed without spin, and then tested for a lower magnetic state in r²SCAN, but not in the hybrids. \"HSE06, relaxed\" is no single point, but has each structure converged again in HSE06. At each charge DFT relaxed starting structures about the site. Where a first round of those gave a form of the wanted sort, with an even number of electrons, a learned potential proposed more. The lowest form of that sort was taken, which needn't be the lowest in the cell. Where hops were searched, it then settled, step by step, into any lower minimum that it reaches with its charge kept, either over less than 0.2 eV or, if that minimum is no hop away, by a way no higher than its lowest hop. The film wasn't annealed about it. At +1 it's the ion F⁻ at the chosen O's site, or within 2.5 Å of it. At −1, r²SCAN searched for a form that traps two further electrons on metals, of which one lies within 4.2 Å of that site or of the ion. Where there is none, or the level (+1/−1) lies over the conduction edge, it's a shallow donor as far as this search shows, and any such trap is at most metastable. Its starts had the ion at or beside its site, so that form and level are for an ion that has had no time to diffuse away. Parting into a neutral vacancy and a distant ion is often lower, and is estimated apart, where both were calculated. That adds the vacancy's formation energy to that of the added ion that is its cell's lowest in r²SCAN, with no interaction or barrier. Charge 0 wasn't searched, since all three traps of one electron that we tested gave it to the band in a larger cell. A hop moves the defect by over 1.5 Å, or changes which anions are bonded to each other. It keeps its charge all the way, and in r²SCAN has a barrier back of at least 0.15 eV. Ways on which the charge leaves for a band weren't aimed at, and don't count. A move of under 2.5 Å counts only if the ion both loses a metal and gains one. Changing places with an O was hardly searched. A hop may only cross the void that it's in, and leaving that can take several times as much, so the lowest doesn't show how mobile it is. Its hops were aimed at places between the film's atoms. Most leave its own site vacant, though an O may move in. Those by way of a second vacancy, which may be far lower, weren't searched. A hop's barrier is r²SCAN's highest saddle over the start, with no zero-point energy or correction for images. Where it has several, those within 0.1 eV of that one were tested too, and some lower ones, as where its prefactor is large. Its rate adds the waiting time over any of them that lengthens the wait by a quarter or more in some method. An untested one may still be the slowest. A rate is along that one way, and counts no time in any minimum but the start. A hop's end may fall further. A single hop may be undone, so these aren't the activation energies of diffusion. Climbing-image nudged elastic bands (NEBs) ran towards the likeliest neighbouring minima. A saddle was sought at each hump, and any that converged was relaxed down both sides, until saddles, or NEBs with no hump, joined the two ends, or a few rounds had run. The lowest hops found are given, with each sort of end in turn. Rates are from harmonic transition-state theory with quantum modes and no thermal expansion, times Skodje and Truhlar's tunnelling factor for a parabolic barrier. A prefactor is one saddle's rate divided by exp(−barrier/kT), so it includes the zero-point energy, which the barrier leaves out. Every method's rate has r²SCAN's prefactor, in which any other mode within 15 cm⁻¹ of zero counts as 15. The modes are the whole cell's, at the lower cutoff. Structures and charges are r²SCAN's. A way that was still unjoined after a few rounds of NEBs was dropped, unless those put it under every joined hop, in which case more were run. In, Ga and Zn count as bonded to O, F or N within 2.65, 2.35 and 2.5 Å, and to Cl within 0.35 more. Two anions are bonded within 2.1 Å, or 2.3 with Cl. A metal's count of O leaves out an added O₂. Its bond to O is broken or made if it passes that length by 0.15 Å on both sides.", "film's_making": "The film is modelled by 8 cubic, periodic and stoichiometric cells of 180 atoms, with no surface and no hydrogen of their own. A learned potential cooled each from a melt, at 10 K/ps from 1,900 to 700 K, at no pressure. r²SCAN relaxed the cells to zero pressure, though a cube keeps a shear stress of about 1 GPa, and aged them: it put a vacancy (neutral, and +2) or a proton at each O, or a hydride beside each metal atom, relaxed, undid that and relaxed again, and kept any form that was over 0.04 eV lower with no O–O or metal–metal bond. A wider search can still find lower ones. A sputtered or ALD film isn't made so, and its structure may differ.", "known_errors": "At 14 sites of seven such defects in two compositions, r²SCAN's search was repeated with about twice the starts and paths. Two, of F and Cl in an O's place, found lower starts and hadn't ended. Of the others' 14 lowest barriers, eight stayed within 0.05 eV, and six fell, by 3 to 23%, so a lower hop is often missed. Converged again in cells four times as large, in r²SCAN at the lower cutoff, 13 barriers moved by 0.06 eV (root mean square; 4% of their mean), and one of them by about 20%. Another, which moves 26 atoms, didn't converge there. At the same structures, 94 r²SCAN barriers, none of them O₂'s, differed in VASP by 0.05 eV (root mean square; 4% of their mean), and the oxide ion's by 9%. Against the RPA at the same structures, 131 barriers of F, Cl, N₂ and the oxide ion differed by 8% in r²SCAN, 4% in HSE06, 5% in DD-PBE0 and 14% in HISS (root mean squares, over their mean of 1.3 eV). These defects' prefactors weren't tested, and nor was the harmonic approximation.", "lab_check": "We know of no measured barrier or rate that is surely this defect's, so these values are unchecked.", "cell": {"atoms": "In48 Ga24 O108", "side_Å": 13.28, "film's_density_g/cm³": 6.44}, "site": "cell 6, site 137 (In2Ga), an O that was chosen at random, apart from its cell's others", "charges": [{"charge": "+1", "start": {"it_is": "a fluoride ion", "its_anions": [{"atom": "F", "its_metals_(and_how_many_O_each_has)": "Ga at 1.91 Å (3 O), In at 2.23 Å (5 O)", "Bader_charge_e": -0.8}]}, "search": "18 relaxations at neighbouring places, 24 NEBs and 21 saddles, some of which may be the same", "hops": [{"hop": "F changes places with an O", "its_move_Å": 2.76, "its_metals": {"kept": "Ga", "lost": "In", "gained": "InGa"}, "from_its_site_at_the_start_and_the_end_Å": [0.2, 2.8], "an_O_ends_within_1_Å_of_where_it_was": true, "saddles_on_the_way": 4, "film's_change": {"furthest_move": "O by 3.00 Å", "move_over_0.5_Å": "2 O, 1 F and 2 Ga", "bonds_broken": "2 In–O and 2 Ga–O", "bonds_made": "2 In–O and 2 Ga–O"}, "saddle": {"its_unstable_mode_moves_most": "F", "its_anions": [{"atom": "F", "its_metals_(and_how_many_O_each_has)": "In at 2.18 Å (6 O), Ga at 2.22 Å (4 O), In at 2.50 Å (6 O)", "Bader_charge_e": -0.8}], "atoms_within_3.5_Å_of_the_moving_F_xyz": "F 0.00 0.00 0.00; In -0.17 0.67 2.06; Ga 2.20 -0.01 0.34; O -2.20 0.71 0.62; O 1.47 -0.85 1.82; O 1.98 -0.29 -1.48; In -2.14 -1.29 -0.03; O 1.86 1.75 1.07; O -1.68 -0.60 -2.16; In -2.14 1.36 -1.47; O -1.19 -1.96 1.87; Ga 0.63 -2.45 1.96; O -0.72 3.00 -0.94; O -0.88 2.61 2.11; In 1.22 3.27 -0.17", "imaginary_wavenumber_cm⁻¹": 80}, "end": {"it_is": "a fluoride ion", "its_anions": [{"atom": "F", "its_metals_(and_how_many_O_each_has)": "In at 2.14 Å (5 O), Ga at 2.14 Å (4 O), Ga at 2.30 Å (4 O)", "Bader_charge_e": -0.8}]}, "end_over_the_start_eV": {"r²SCAN": -0.27, "HSE06": -0.24, "DD-PBE0": -0.24, "HISS": -0.26, "HSE06, relaxed": -0.22}, "barrier_eV": {"r²SCAN": 1.95, "HSE06": 1.91, "DD-PBE0": 1.91, "HISS": 1.86, "HSE06, relaxed": 1.92}, "barrier's_range_across_methods": {"eV": 0.08, "percent_of_their_mean": 4}, "zero-point_change_eV": 0.01, "rates": {"100 °C": {"prefactor_THz": 26.0, "log10_of_the_rate_per_second": {"r²SCAN": -12.9, "HSE06": -12.4, "DD-PBE0": -12.3, "HISS": -11.8, "HSE06, relaxed": -12.5}, "range_in_decades": 1.1}, "250 °C": {"prefactor_THz": 31.0, "log10_of_the_rate_per_second": {"r²SCAN": -5.3, "HSE06": -4.9, "DD-PBE0": -4.9, "HISS": -4.5, "HSE06, relaxed": -5.0}, "range_in_decades": 0.8}, "400 °C": {"prefactor_THz": 33.0, "log10_of_the_rate_per_second": {"r²SCAN": -1.1, "HSE06": -0.8, "DD-PBE0": -0.8, "HISS": -0.4, "HSE06, relaxed": -0.9}, "range_in_decades": 0.6}}}], "barriers_of_the_other_hops_that_were_found,_in_r²SCAN_at_the_lower_cutoff_eV": [2.3, 2.42, 3.04], "notes": ["r²SCAN's search also met a minimum 0.27 eV under the start, with the defect 2.8 Å away and 5 of the atoms moved by over 0.5 Å."]}], "note_on_the_runs": "A run of rough relaxations has up to four, with the time of all and the steps of the longest.", "run_times": ["rough r²SCAN relaxations of a search, in our DFT code, 5 runs (180 atoms): 764 to 4,020 s each on 4 vCPUs (AMD EPYC, Intel Xeon).", "rough r²SCAN bands, with their saddles and descents, in our DFT code, 24 runs (180 atoms): 275 to 6,152 s each on 4 vCPUs (AMD EPYC, AMD EPYC 9755, Intel Xeon).", "r²SCAN saddle search and single point, in our DFT code (180 atoms): 348 s on 8 vCPUs (Intel Xeon).", "single points in HSE06, DD-PBE0, HISS, with the search for lower states, in our DFT code, 2 runs (180 atoms): 42 to 75 s each on one H100.", "HSE06 saddle search and single point, in our DFT code (180 atoms): 35 s on one H100.", "r²SCAN relaxation and single point, in our DFT code (180 atoms): 313 s on 8 vCPUs (Intel Xeon).", "HSE06 relaxation and single point, in our DFT code (180 atoms): 52 s on one H100.", "the whole cell's rough r²SCAN force constants, by finite differences, in our DFT code, 2 runs (180 atoms): 253 to 288 s each on one H100."]}